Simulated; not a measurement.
{"reaction": "Si(OCH3)4 + CH3CH2OH → Si(OCH2CH3)(OCH3)3 + CH3OH", "what": "Protolysis in the gas: the CH3CH2O of CH3CH2OH takes the place of CH3O on Si, and that leaves with its H.", "about": "One reaction of two uncharged molecules in the gas. The first is a precursor for atomic layer or chemical vapour deposition, a fragment of one or the product of its earlier exchanges, and the other a co-reactant, etchant, by-product or radical that it may meet. Such reactions run where doses overlap, and are only analogues of those on a surface. The reaction was listed by rule, so the same pair may react faster in another way, and its molecules may never have been made. Each is taken as a monomer, though some, such as BH3 and many of Al's, dimerise. Formulas show which atoms are joined, and no multiple bonds.", "method": {"program": "PySCF 2.15.1, in Gaussian basis sets with density fitting. Elements beyond Kr have scalar-relativistic core potentials, and lighter ones no relativity.", "search": "The learned potential OrbMol-v2 searched each molecule's shapes, conformers and spins. It sought the path from random guesses with the bonds half made, and by drawing the free molecules together, and followed each saddle down on both sides. Isomers of one complex are taken to interconvert freely.", "structures": "The lowest few forms of each molecule and the lowest path's saddles were relaxed in ωB97X-D3(BJ), in def2-TZVP with def2-SVP on C and H. So were that path's intermediates, and the reactants' complex and the deepest one where the potential binds them by over 34 kJ/mol, in one whole spin. That functional also gave the harmonic vibrations (by finite differences), the dipoles, the Mayer bond orders and the Hirshfeld charges, whose free atoms are spherical, spin-restricted Hartree–Fock ones.", "energies": "Single points on those structures in def2-TZVPD, with no counterpoise correction. ωB97M-V is the main method, and each molecule has the spin that is lowest in it. Open shells are unrestricted, and so is a singlet saddle, pair's complex or molecule with a partly filled d shell, where ωB97X-D3(BJ) finds that lower. Those states were tested for stability only in that functional, from which the others start. The d⁰ molecules of Cr, Ru and Os were tested too, unless a doubt says otherwise, but are taken as open shells only where all four functionals prefer that by 8 kJ/mol or more, since exact exchange favours it. Other singlet molecules are restricted and untested. r²SCAN has no exact exchange, and usually puts barriers too low. Spin–orbit coupling is left out, but for the levels of free O, OH and halogen atoms, which are from separate first-order PBE0 runs in our DFT code.", "thermal_terms": "Ideal gases at 1 bar, of rigid rotors with unscaled harmonic vibrations, each in one conformer. The entropy of modes under about 100 cm⁻¹ is damped by Grimme's formula. All the methods share these terms.", "rates": "Transition-state theory from the free reactants over each saddle, with Eckart's tunnelling. That is in series with their meeting, as hard spheres 5 Å across, and with the products' parting, by detailed balance with such a meeting (or for a single product, with its falling apart at kT/h). They're forward rates, in the limit of high pressure, with any complex in a steady state. An error of 10 kJ/mol changes one eightfold at 300 °C. The shared entropies' error can be tenfold too, and isn't in the spread."}, "known_errors": ["Against measurements on small molecules, ωB97M-V missed three of our five marks. Its reaction enthalpies are off by 7 kJ/mol on average (8%) in 27 cases with no transition metal, which passed, and by 20 (24%) in 14 with one, which missed. Its 16 rates of abstraction are off threefold on average, which passed. Its 12 other rates are off twentyfold, and their changes between like cases by 106%, which missed. The worst are its only two of transition metals: Ti(NMe2)4 with NH3 is ten million times too slow, for no known reason, and Fe(CO)4 with H2, which changes spin, 20,000 times too fast. Its 20 activation energies are off by 7 kJ/mol (42%), which missed. In that order CCSD(T), which lacks that Ti case, is off by 6%, 16%, elevenfold, eightfold and 21%. Four more cases have no calculated rate. Nearly all the rates are of silanes and germanes, and none is of Mo, W, Ru, Rh or Ir, nor of an exchange between centres, a silylation, an addition to an oxo or a transfer of O.", "In 47 random cases with a rate, most of them small, a separate search from other random starts gave one over ten times higher in 1 (2%), by 300,000 times, and over ten times lower in 2.", "DFT refines only the potential's lowest saddle for a stage, unless that fails. "], "molecules": {"Si(OCH3)4": {"spin": "singlet", "reacting_bonds": ["Si–O 1.63 Å, order 1.21"], "charges_e": ["Si +0.55"], "dipole_D": 0.01, "symmetry_number": 2}, "CH3CH2OH": {"spin": "singlet", "reacting_bonds": ["H–O 0.96 Å, order 0.98"], "dipole_D": 1.66, "symmetry_number": 1}, "Si(OCH2CH3)(OCH3)3": {"spin": "singlet", "reacting_bonds": ["Si–O 1.63 Å, order 1.22"], "charges_e": ["Si +0.55"], "dipole_D": 0.21, "symmetry_number": 1}, "CH3OH": {"spin": "singlet", "reacting_bonds": ["H–O 0.96 Å, order 0.98"], "dipole_D": 1.78, "symmetry_number": 1}}, "reaction_enthalpy_at_298_K_kJ_mol": {"ωB97M-V": -1.6, "PW6B95-D3(BJ)": -2.1, "PBE0-D3(BJ)": -1.7, "r²SCAN-D4": -1.2, "range": "0.9 kJ/mol, of values near zero", "signs": "too near zero to tell"}, "of_which_zero_point_kJ_mol": 0.2, "reaction_entropy_at_298_K_J_mol_K": 0.0, "ωB97M-V_reaction_free_energy_at_1_bar_kJ_mol": {"100 °C": -1.6, "200 °C": -1.5, "300 °C": -1.4, "400 °C": -1.3}, "paths": [{"whole_spin": "singlet", "tries": 224, "path": "The lowest found. A lower one may exist.", "stages": [{"saddle_between": "the reactants' complex and the products' complex, by descents on the potential, whose saddle is like this one", "imaginary_mode_cm-1": "827i", "enthalpy_over_the_free_reactants_at_298_K_kJ_mol": {"ωB97M-V": 77.8, "PW6B95-D3(BJ)": 78.9, "PBE0-D3(BJ)": 76.7, "r²SCAN-D4": 70.6, "range": "8.3 kJ/mol, 11% of their mean size", "signs": "agree"}, "of_which_zero_point_kJ_mol": 0.2, "entropy_at_298_K_J_mol_K": -202.7, "parting": ["Si–O 1.87 Å, order 0.75", "H–O 1.13 Å, order 0.56"], "forming": ["Si–O 1.84 Å, order 0.72", "H–O 1.29 Å, order 0.36"], "charge_on_the_first_reactants_atoms_e": -0.15, "structure_Å": "C 0.00 0.00 0.00; H 0.65 0.89 0.04; H -0.36 -0.13 -1.03; H 0.59 -0.89 0.27; O -1.07 0.20 0.91; Si -2.40 -0.76 1.01; O -3.71 -0.54 0.04; C -4.68 0.48 0.11; H -5.32 0.36 1.00; H -5.30 0.42 -0.79; H -4.22 1.48 0.15; O -1.75 -2.08 0.21; C -2.55 -3.14 -0.26; H -1.90 -3.97 -0.57; H -3.25 -3.52 0.51; H -3.16 -2.82 -1.13; O -3.06 0.38 2.35; C -2.51 1.61 2.75; H -3.16 2.06 3.52; H -2.45 2.30 1.89; H -1.49 1.50 3.16; C -0.54 -2.01 3.56; H -0.02 -1.52 2.72; H -0.76 -1.25 4.32; H 0.14 -2.75 4.01; C -1.81 -2.70 3.09; H -1.58 -3.44 2.32; H -2.33 -3.20 3.92; O -2.74 -1.77 2.51; H -2.94 -0.75 2.96"}]}], "rates": {"°C": [100, 200, 300, 400], "log10_rate_constant_cm3_per_molecule_and_s": {"ωB97M-V": [-27.6, -25.1, -23.4, -22.2], "PW6B95-D3(BJ)": [-27.8, -25.2, -23.5, -22.2], "PBE0-D3(BJ)": [-27.5, -25.0, -23.3, -22.1], "r²SCAN-D4": [-26.6, -24.3, -22.7, -21.6], "range": [1.2, 0.9, 0.8, 0.6]}, "ωB97M-V_log10_chance_per_collision": [-18.2, -15.7, -14.1, -12.9], "ωB97M-V_limited_at_300_°C_by": "a saddle", "ωB97M-V_tunnelling_factor_at_the_highest_saddle": [1.6, 1.3, 1.2, 1.2]}, "run_times": ["search over shapes, conformers and spins, with the learned potential OrbMol-v2, 4 runs (6 to 24 atoms): 12 to 188 s each on 4 vCPUs (AMD EPYC, Intel Xeon).", "ωB97X-D3(BJ) relaxations and vibrations, and single points in four functionals, in PySCF (21 atoms): 1,217 s on 8 vCPUs (AMD EPYC).", "ωB97X-D3(BJ) relaxations and vibrations, and single points in four functionals, in PySCF, 2 runs (6 to 9 atoms): 31 to 112 s each on 4 vCPUs (AMD EPYC, Intel Xeon).", "ωB97X-D3(BJ) relaxations and vibrations, and single points in four functionals, in PySCF (24 atoms): 1,382 s on 16 vCPUs (AMD EPYC).", "search for a reaction's path, with the learned potential OrbMol-v2, 2 runs (30 atoms): 1,828 to 1,896 s each on 16 vCPUs (AMD EPYC).", "ωB97X-D3(BJ) saddle search and vibrations, and single points in four functionals, in PySCF (30 atoms): 4,328 s on 16 vCPUs (Intel Xeon)."]}